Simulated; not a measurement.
{"series": "Selective deposition: LaCp₃ [tris(cyclopentadienyl)lanthanum] on a layer of each inhibitor on amorphous HfO₂ with 6.7 OH per nm²", "what_changes": "the inhibitor", "about": "These values are gathered from the members' own records, and the series may have further members that aren't given here. A pair of members is compared in the methods that have both. The methods disagree on it if two put it in opposite orders, each by more than any stated margin, and it's otherwise too close to tell if one is within that margin. Signs are counted likewise. A percentage is null where the mean size is within the margin. Agreement between methods doesn't show that they're right.", "quantities": [{"quantity": "the whole precursor's adsorption energy on the full layer, in eV", "methods_and_checks": ["Plane-wave PAW DFT on slabs in the DFT code. Learned potentials proposed the structures, r²SCAN+rVV10 converged them, and any other method is a single point on those. Energies have no zero-point terms. Each member has the fastest of its searched reactions, by transition-state theory at 250 °C and 10 Pa, so the sort can change along the series. A product can fall back until its by-product leaves, or until a further step uses it up, which is assumed to take a second. An H atom that splits off an arriving molecule on a metal is assumed not to return. The layer is one packing in a small periodic cell, on an ideal slab, and a missing molecule repeats in every cell. A real layer has a range of gaps, and boundaries and dirt, and can spread aside to make room. A co-reactant can also change it, as by hydrolysing a silane's remaining ligands. So these numbers don't say whether a real film grows. No barrier in a layer has been checked against a measurement. Forty cases on layers were searched again, from another seed and with twice the effort. In r²SCAN+rVV10, 76 bound states moved by 0.06 eV on average (5% of the binding), and three were lower by 0.2 to 0.9 eV. 126 reactions' tops moved by 0.15 eV (13% of their mean distance from the gas's level): 12 were lower by 0.2 to 1.3 eV, and 14 higher by 0.2 to 1.0. So the fastest rate at 250 °C moved over a hundredfold on 17 of 75 faces. Both searches share their potentials and their rules for sites, and can miss the same path. These are calculated steps on ideal slabs, and no forecast of whether or where a film grows, even where the methods agree. A rule that we built on such steps called 22 of 50 published cases of selective deposition rightly (44%), where always saying “no selectivity” gets 25."], "members": [{"member": "BuSH [butanethiol]", "r²SCAN+rVV10": -1.2, "rev-vdW-DF2": -0.95, "optB88-vdW": -1.36, "HSE06-D3(BJ)": -1.2, "ωB97M-V": -1.48}, {"member": "SiMe₃(NMe₂) [(dimethylamino)trimethylsilane]", "r²SCAN+rVV10": -1.13, "rev-vdW-DF2": -0.94, "optB88-vdW": -1.37, "HSE06-D3(BJ)": -1.24, "ωB97M-V": -1.3}, {"member": "aniline", "r²SCAN+rVV10": -0.95, "rev-vdW-DF2": -0.76, "optB88-vdW": -1.13, "HSE06-D3(BJ)": -0.93, "ωB97M-V": -1.14}], "agreement": {"margin": 0.1, "all methods": {"on_each_member's_sign": {"agree": 3, "disagree": 0}, "on_each_pair's_order": {"agree": 2, "disagree": 0, "too_close_to_tell": 1}}, "rev-vdW-DF2 against r²SCAN+rVV10": {"on_each_member's_sign": {"agree": 3, "disagree": 0}, "on_each_pair's_order": {"agree": 2, "disagree": 0, "too_close_to_tell": 1}, "mean_difference": 0.21, "mean_absolute_difference_as_percent_of_the_mean_size": 19.2, "mean_absolute_difference_in_changes_between_members_as_percent_of_their_mean_size": 24.0}, "optB88-vdW against r²SCAN+rVV10": {"on_each_member's_sign": {"agree": 3, "disagree": 0}, "on_each_pair's_order": {"agree": 2, "disagree": 0, "too_close_to_tell": 1}, "mean_difference": -0.193, "mean_absolute_difference_as_percent_of_the_mean_size": 17.7, "mean_absolute_difference_in_changes_between_members_as_percent_of_their_mean_size": 32.0}, "HSE06-D3(BJ) against r²SCAN+rVV10": {"on_each_member's_sign": {"agree": 3, "disagree": 0}, "on_each_pair's_order": {"agree": 2, "disagree": 0, "too_close_to_tell": 1}, "mean_difference": -0.03, "mean_absolute_difference_as_percent_of_the_mean_size": 4.0, "mean_absolute_difference_in_changes_between_members_as_percent_of_their_mean_size": 52.0}, "ωB97M-V against r²SCAN+rVV10": {"on_each_member's_sign": {"agree": 3, "disagree": 0}, "on_each_pair's_order": {"agree": 2, "disagree": 0, "too_close_to_tell": 1}, "mean_difference": -0.213, "mean_absolute_difference_as_percent_of_the_mean_size": 19.5, "mean_absolute_difference_in_changes_between_members_as_percent_of_their_mean_size": 44.0}}}, {"quantity": "the energy of the fastest reaction's top on the full layer, from the reactants, in eV", "methods_and_checks": ["Plane-wave PAW DFT on slabs in the DFT code. Learned potentials proposed the structures, r²SCAN+rVV10 converged them, and any other method is a single point on those. Energies have no zero-point terms. Each member has the fastest of its searched reactions, by transition-state theory at 250 °C and 10 Pa, so the sort can change along the series. A product can fall back until its by-product leaves, or until a further step uses it up, which is assumed to take a second. An H atom that splits off an arriving molecule on a metal is assumed not to return. The layer is one packing in a small periodic cell, on an ideal slab, and a missing molecule repeats in every cell. A real layer has a range of gaps, and boundaries and dirt, and can spread aside to make room. A co-reactant can also change it, as by hydrolysing a silane's remaining ligands. So these numbers don't say whether a real film grows. No barrier in a layer has been checked against a measurement. Forty cases on layers were searched again, from another seed and with twice the effort. In r²SCAN+rVV10, 76 bound states moved by 0.06 eV on average (5% of the binding), and three were lower by 0.2 to 0.9 eV. 126 reactions' tops moved by 0.15 eV (13% of their mean distance from the gas's level): 12 were lower by 0.2 to 1.3 eV, and 14 higher by 0.2 to 1.0. So the fastest rate at 250 °C moved over a hundredfold on 17 of 75 faces. Both searches share their potentials and their rules for sites, and can miss the same path. These are calculated steps on ideal slabs, and no forecast of whether or where a film grows, even where the methods agree. A rule that we built on such steps called 22 of 50 published cases of selective deposition rightly (44%), where always saying “no selectivity” gets 25."], "members": [{"member": "BuSH [butanethiol]", "note": "O–H* + LaCp₃ → O–La(C₅H₅)₂* + CpH. Somewhere on its path inhibitors have moved across the face, with no barrier calculated for that. Somewhere on its path other bonds changed too, or an inhibitor was pushed up.", "r²SCAN+rVV10": 0.69, "rev-vdW-DF2": 0.78, "optB88-vdW": 0.35, "HSE06-D3(BJ)": 0.71, "ωB97M-V": 0.7}, {"member": "SiMe₃(NMe₂) [(dimethylamino)trimethylsilane]", "note": "O–H* + LaCp₃ → O–La(C₅H₅)₂* + CpH.", "r²SCAN+rVV10": 1.01, "rev-vdW-DF2": 1.26, "optB88-vdW": 0.74, "HSE06-D3(BJ)": 1.02, "ωB97M-V": 0.89}, {"member": "aniline", "note": "[C₆H₆N]* + LaCp₃ → C₅H₅* + [C₆H₆N]La(C₅H₅)₂, where the inhibitor's group is in square brackets. Its top is a constrained structure, and no saddle. ", "r²SCAN+rVV10": 1.37, "rev-vdW-DF2": 1.53, "optB88-vdW": 1.15, "HSE06-D3(BJ)": 1.47, "ωB97M-V": 1.26}], "agreement": {"margin": 0.1, "all methods": {"on_each_member's_sign": {"agree": 3, "disagree": 0}, "on_each_pair's_order": {"agree": 3, "disagree": 0}}, "rev-vdW-DF2 against r²SCAN+rVV10": {"on_each_member's_sign": {"agree": 3, "disagree": 0}, "on_each_pair's_order": {"agree": 3, "disagree": 0}, "mean_difference": 0.167, "mean_absolute_difference_as_percent_of_the_mean_size": 16.3, "mean_absolute_difference_in_changes_between_members_as_percent_of_their_mean_size": 23.5}, "optB88-vdW against r²SCAN+rVV10": {"on_each_member's_sign": {"agree": 3, "disagree": 0}, "on_each_pair's_order": {"agree": 3, "disagree": 0}, "mean_difference": -0.277, "mean_absolute_difference_as_percent_of_the_mean_size": 27.0, "mean_absolute_difference_in_changes_between_members_as_percent_of_their_mean_size": 17.6}, "HSE06-D3(BJ) against r²SCAN+rVV10": {"on_each_member's_sign": {"agree": 3, "disagree": 0}, "on_each_pair's_order": {"agree": 3, "disagree": 0}, "mean_difference": 0.0433, "mean_absolute_difference_as_percent_of_the_mean_size": 4.2, "mean_absolute_difference_in_changes_between_members_as_percent_of_their_mean_size": 13.2}, "ωB97M-V against r²SCAN+rVV10": {"on_each_member's_sign": {"agree": 3, "disagree": 0}, "on_each_pair's_order": {"agree": 3, "disagree": 0}, "mean_difference": -0.0733, "mean_absolute_difference_as_percent_of_the_mean_size": 7.8, "mean_absolute_difference_in_changes_between_members_as_percent_of_their_mean_size": 19.1}}}, {"quantity": "the whole precursor's adsorption energy on the layer with one molecule missing, in eV", "methods_and_checks": ["Plane-wave PAW DFT on slabs in the DFT code. Learned potentials proposed the structures, r²SCAN+rVV10 converged them, and any other method is a single point on those. Energies have no zero-point terms. Each member has the fastest of its searched reactions, by transition-state theory at 250 °C and 10 Pa, so the sort can change along the series. A product can fall back until its by-product leaves, or until a further step uses it up, which is assumed to take a second. An H atom that splits off an arriving molecule on a metal is assumed not to return. The layer is one packing in a small periodic cell, on an ideal slab, and a missing molecule repeats in every cell. A real layer has a range of gaps, and boundaries and dirt, and can spread aside to make room. A co-reactant can also change it, as by hydrolysing a silane's remaining ligands. So these numbers don't say whether a real film grows. No barrier in a layer has been checked against a measurement. Forty cases on layers were searched again, from another seed and with twice the effort. In r²SCAN+rVV10, 76 bound states moved by 0.06 eV on average (5% of the binding), and three were lower by 0.2 to 0.9 eV. 126 reactions' tops moved by 0.15 eV (13% of their mean distance from the gas's level): 12 were lower by 0.2 to 1.3 eV, and 14 higher by 0.2 to 1.0. So the fastest rate at 250 °C moved over a hundredfold on 17 of 75 faces. Both searches share their potentials and their rules for sites, and can miss the same path. These are calculated steps on ideal slabs, and no forecast of whether or where a film grows, even where the methods agree. A rule that we built on such steps called 22 of 50 published cases of selective deposition rightly (44%), where always saying “no selectivity” gets 25."], "members": [{"member": "BuSH [butanethiol]", "r²SCAN+rVV10": -1.46, "rev-vdW-DF2": -1.3, "optB88-vdW": -1.68, "HSE06-D3(BJ)": -1.56, "ωB97M-V": -1.65}, {"member": "SiMe₃(NMe₂) [(dimethylamino)trimethylsilane]", "r²SCAN+rVV10": -1.28, "rev-vdW-DF2": -1.09, "optB88-vdW": -1.52, "HSE06-D3(BJ)": -1.51, "ωB97M-V": -1.47}, {"member": "aniline", "r²SCAN+rVV10": -1.16, "rev-vdW-DF2": -0.94, "optB88-vdW": -1.34, "HSE06-D3(BJ)": -1.15, "ωB97M-V": -1.38}], "agreement": {"margin": 0.1, "all methods": {"on_each_member's_sign": {"agree": 3, "disagree": 0}, "on_each_pair's_order": {"agree": 1, "disagree": 0, "too_close_to_tell": 2}}, "rev-vdW-DF2 against r²SCAN+rVV10": {"on_each_member's_sign": {"agree": 3, "disagree": 0}, "on_each_pair's_order": {"agree": 3, "disagree": 0}, "mean_difference": 0.19, "mean_absolute_difference_as_percent_of_the_mean_size": 14.6, "mean_absolute_difference_in_changes_between_members_as_percent_of_their_mean_size": 20.0}, "optB88-vdW against r²SCAN+rVV10": {"on_each_member's_sign": {"agree": 3, "disagree": 0}, "on_each_pair's_order": {"agree": 3, "disagree": 0}, "mean_difference": -0.213, "mean_absolute_difference_as_percent_of_the_mean_size": 16.4, "mean_absolute_difference_in_changes_between_members_as_percent_of_their_mean_size": 20.0}, "HSE06-D3(BJ) against r²SCAN+rVV10": {"on_each_member's_sign": {"agree": 3, "disagree": 0}, "on_each_pair's_order": {"agree": 2, "disagree": 0, "too_close_to_tell": 1}, "mean_difference": -0.107, "mean_absolute_difference_as_percent_of_the_mean_size": 8.7, "mean_absolute_difference_in_changes_between_members_as_percent_of_their_mean_size": 80.0}, "ωB97M-V against r²SCAN+rVV10": {"on_each_member's_sign": {"agree": 3, "disagree": 0}, "on_each_pair's_order": {"agree": 2, "disagree": 0, "too_close_to_tell": 1}, "mean_difference": -0.2, "mean_absolute_difference_as_percent_of_the_mean_size": 15.4, "mean_absolute_difference_in_changes_between_members_as_percent_of_their_mean_size": 10.0}}}, {"quantity": "the energy of the fastest reaction's top on the layer with one molecule missing, from the reactants, in eV", "methods_and_checks": ["Plane-wave PAW DFT on slabs in the DFT code. Learned potentials proposed the structures, r²SCAN+rVV10 converged them, and any other method is a single point on those. Energies have no zero-point terms. Each member has the fastest of its searched reactions, by transition-state theory at 250 °C and 10 Pa, so the sort can change along the series. A product can fall back until its by-product leaves, or until a further step uses it up, which is assumed to take a second. An H atom that splits off an arriving molecule on a metal is assumed not to return. The layer is one packing in a small periodic cell, on an ideal slab, and a missing molecule repeats in every cell. A real layer has a range of gaps, and boundaries and dirt, and can spread aside to make room. A co-reactant can also change it, as by hydrolysing a silane's remaining ligands. So these numbers don't say whether a real film grows. No barrier in a layer has been checked against a measurement. Forty cases on layers were searched again, from another seed and with twice the effort. In r²SCAN+rVV10, 76 bound states moved by 0.06 eV on average (5% of the binding), and three were lower by 0.2 to 0.9 eV. 126 reactions' tops moved by 0.15 eV (13% of their mean distance from the gas's level): 12 were lower by 0.2 to 1.3 eV, and 14 higher by 0.2 to 1.0. So the fastest rate at 250 °C moved over a hundredfold on 17 of 75 faces. Both searches share their potentials and their rules for sites, and can miss the same path. These are calculated steps on ideal slabs, and no forecast of whether or where a film grows, even where the methods agree. A rule that we built on such steps called 22 of 50 published cases of selective deposition rightly (44%), where always saying “no selectivity” gets 25."], "members": [{"member": "BuSH [butanethiol]", "note": "O–H* + LaCp₃ → O–La(C₅H₅)₂* + CpH.", "r²SCAN+rVV10": -0.68, "rev-vdW-DF2": -0.59, "optB88-vdW": -0.99, "HSE06-D3(BJ)": -0.66, "ωB97M-V": -0.66}, {"member": "SiMe₃(NMe₂) [(dimethylamino)trimethylsilane]", "note": "O–H* + LaCp₃ → O–La(C₅H₅)₂* + CpH.", "r²SCAN+rVV10": -0.19, "rev-vdW-DF2": 0.01, "optB88-vdW": -0.48, "HSE06-D3(BJ)": -0.31, "ωB97M-V": -0.22}, {"member": "aniline", "note": "[C₆H₅N]H* + LaCp₃ → [C₆H₅N]La(C₅H₅)₂* + CpH, where the inhibitor's group is in square brackets. Somewhere on its path other bonds changed too, or an inhibitor was pushed up.", "r²SCAN+rVV10": 0.83, "rev-vdW-DF2": 0.99, "optB88-vdW": 0.5, "HSE06-D3(BJ)": 0.91, "ωB97M-V": 0.72}], "agreement": {"margin": 0.1, "all methods": {"on_each_member's_sign": {"agree": 2, "disagree": 0, "too_close_to_tell": 1}, "on_each_pair's_order": {"agree": 3, "disagree": 0}}, "rev-vdW-DF2 against r²SCAN+rVV10": {"on_each_member's_sign": {"agree": 2, "disagree": 0, "too_close_to_tell": 1}, "on_each_pair's_order": {"agree": 3, "disagree": 0}, "mean_difference": 0.15, "mean_absolute_difference_as_percent_of_the_mean_size": 26.5, "mean_absolute_difference_in_changes_between_members_as_percent_of_their_mean_size": 7.3}, "optB88-vdW against r²SCAN+rVV10": {"on_each_member's_sign": {"agree": 3, "disagree": 0}, "on_each_pair's_order": {"agree": 3, "disagree": 0}, "mean_difference": -0.31, "mean_absolute_difference_as_percent_of_the_mean_size": 54.7, "mean_absolute_difference_in_changes_between_members_as_percent_of_their_mean_size": 2.6}, "HSE06-D3(BJ) against r²SCAN+rVV10": {"on_each_member's_sign": {"agree": 3, "disagree": 0}, "on_each_pair's_order": {"agree": 3, "disagree": 0}, "mean_difference": -0.00667, "mean_absolute_difference_as_percent_of_the_mean_size": 12.9, "mean_absolute_difference_in_changes_between_members_as_percent_of_their_mean_size": 13.2}, "ωB97M-V against r²SCAN+rVV10": {"on_each_member's_sign": {"agree": 3, "disagree": 0}, "on_each_pair's_order": {"agree": 3, "disagree": 0}, "mean_difference": -0.04, "mean_absolute_difference_as_percent_of_the_mean_size": 9.4, "mean_absolute_difference_in_changes_between_members_as_percent_of_their_mean_size": 8.6}}}]}